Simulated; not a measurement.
{"formula": "YSc3Pd8Sn4", "space_group": "R-3m", "property": "plasma frequency and Fermi velocity", "method": {"name": "r²SCAN", "program": "The DFT code and BoltzTraP2 26.3.1", "known_error": "In our tests on 28 metals, its plasma frequencies missed the measured ones by 13% in the median and were mostly too high, most of all in the magnets Fe and FeSn, at 1.7 and 2.6 times the measured."}, "notes": ["BoltzTraP2 interpolated the bands from 4743 irreducible k-points. The sums over the Fermi surface are at 300 K, without spin–orbit coupling. The plasma frequency is Drude's, unscreened. All electrons are taken to have one mean free path λ, which isn't calculated. Correlations that make electrons heavier are left out."], "structure": {"cell": {"a": 4.639, "c": 46.386}, "sites": [["Y", "3a", 0, 0, 0], ["Sc", "3b", 0, 0, 0.5], ["Sc", "6c", 0, 0, 0.2474], ["Pd", "6c", 0, 0, 0.065], ["Pd", "6c", 0, 0, 0.1859], ["Pd", "6c", 0, 0, 0.3051], ["Pd", "6c", 0, 0, 0.4387], ["Sn", "6c", 0, 0, 0.1257], ["Sn", "6c", 0, 0, 0.3768]], "relaxed_in": "r²SCAN", "starting_structure": "a guess, made by putting other elements into another crystal's structure, and relaxing or resizing it with learned potentials"}, "values": {"plasma_frequency_eV": 3.93, "rms_fermi_velocity_1e5_m_per_s": 5.07, "resistivity_times_mean_free_path_1e-16_ohm_m2": 17.0, "lowest_plasma_frequency_eV": 3.51, "highest_plasma_frequency_eV": 4.13, "resistivity_times_mean_free_path_along_best_axis_1e-16_ohm_m2": 15.5, "resistivity_times_mean_free_path_along_worst_axis_1e-16_ohm_m2": 21.1}, "ground_state": {"method": "r²SCAN", "program": "dft", "energy_above_hull_meV_per_atom": 6, "magnetic_order": "none"}, "notes_on_the_results": {"notes": ["The plasma frequency is 4.13 eV in the ab plane and 3.51 along c, with a root mean square of 3.93. On their own k-mesh, these sums have 0.41 states per eV and atom at the Fermi level.", "The resistivity times λ is 15.5 × 10⁻¹⁶ Ω m² in the ab plane and 21.1 along c, with a harmonic mean of 17.0."]}, "run_times": {"this_property": ["r²SCAN single point with band energies, 18 runs (16 atoms, 169 k-points): from 8 s (bands at 30 k-points) to 83 s (bands at 678 k-points) on 16 vCPUs (AMD EPYC), summing to 16 min.", "BoltzTraP2, band interpolation and Boltzmann transport, 5 runs (16 atoms, 11 bands): from 4 s (30 irreducible k-points) to 16 s (1,456 irreducible k-points) on 4 vCPUs, summing to 36 s.", "BoltzTraP2, band interpolation and Boltzmann transport (16 atoms, 11 bands, 4,743 irreducible k-points): 82 s on 32 vCPUs (Intel Xeon).", "Together these used 5.0 vCPU-hours."]}}